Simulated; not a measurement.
{"series": "Diffusion of B in place of Si, with one Si vacancy, along grain boundaries of TiSi2 (C54)", "what_changes": "the boundary", "about": "These values are gathered from the members' own records, and the series may have further members that aren't given here. A pair of members is compared in the methods that have both. The methods disagree on it if two put it in opposite orders, each by more than any stated margin, and it's otherwise too close to tell if one is within that margin. Signs are counted likewise. A percentage is null where the mean size is within the margin. Agreement between methods doesn't show that they're right.", "quantities": [{"quantity": "migration barrier in the easiest direction, in eV", "methods_and_checks": ["r²SCAN forms and saddles in the DFT code, from a learned potential's search, with the other methods as single points on those structures, scaled to their own lattices. They're at 0 K, with one defect in a small periodic cell. Each migration barrier counts from the lowest state in its own cell, so a boundary that binds the mover can have a higher one than the crystal and still carry more. A migration barrier leaves out the cost of forming the defect. Antisites weren't sought beside a guest, while one of the host's own defects stands for any small group that was found with that atom less or more. Too few measurements could be compared to pass or fail our migration barriers in conducting compounds. The mean error of r²SCAN was 1.56 eV for 3 loosely measured activation energies of guests in films of TiN (205% of their size, with all of ours too high). Such measurements disagree widely, and a film may have open gaps between its grains."], "members": [{"member": "(011) twin boundary", "r²SCAN": 0.88, "PBEsol": 0.88, "RPBE": 0.83}, {"member": "(101) twin boundary", "r²SCAN": 1.65, "PBEsol": 1.61, "RPBE": 1.48}, {"member": "(131) twin boundary", "r²SCAN": 1.6, "PBEsol": 1.64, "RPBE": 1.48}, {"member": "(113) twin boundary", "r²SCAN": 1.51, "PBEsol": 1.67, "RPBE": 1.45}], "agreement": {"margin": 0.05, "all methods": {"on_each_member's_sign": {"agree": 4, "disagree": 0}, "on_each_pair's_order": {"agree": 3, "disagree": 1, "too_close_to_tell": 2}}, "PBEsol against r²SCAN": {"on_each_member's_sign": {"agree": 4, "disagree": 0}, "on_each_pair's_order": {"agree": 3, "disagree": 1, "too_close_to_tell": 2}, "mean_difference": 0.04, "mean_absolute_difference_as_percent_of_the_mean_size": 4.3, "mean_absolute_difference_in_changes_between_members_as_percent_of_their_mean_size": 26.7}, "RPBE against r²SCAN": {"on_each_member's_sign": {"agree": 4, "disagree": 0}, "on_each_pair's_order": {"agree": 3, "disagree": 0, "too_close_to_tell": 3}, "mean_difference": -0.1, "mean_absolute_difference_as_percent_of_the_mean_size": 7.1, "mean_absolute_difference_in_changes_between_members_as_percent_of_their_mean_size": 17.5}}}, {"quantity": "segregation energy of the lowest state, in eV (negative where it's bound)", "methods_and_checks": ["r²SCAN forms and saddles in the DFT code, from a learned potential's search, with the other methods as single points on those structures, scaled to their own lattices. They're at 0 K, with one defect in a small periodic cell. Each migration barrier counts from the lowest state in its own cell, so a boundary that binds the mover can have a higher one than the crystal and still carry more. A migration barrier leaves out the cost of forming the defect. Antisites weren't sought beside a guest, while one of the host's own defects stands for any small group that was found with that atom less or more. Too few measurements could be compared to pass or fail our migration barriers in conducting compounds. The mean error of r²SCAN was 1.56 eV for 3 loosely measured activation energies of guests in films of TiN (205% of their size, with all of ours too high). Such measurements disagree widely, and a film may have open gaps between its grains. "], "members": [{"member": "(011) twin boundary", "r²SCAN": -0.35, "PBEsol": -0.57, "RPBE": -0.46}, {"member": "(101) twin boundary", "r²SCAN": -1.42, "PBEsol": -1.58, "RPBE": -1.36}, {"member": "(131) twin boundary", "r²SCAN": -1.66, "PBEsol": -1.69, "RPBE": -1.56}, {"member": "(113) twin boundary", "r²SCAN": -2.93, "PBEsol": -3.15, "RPBE": -2.79}], "agreement": {"margin": 0.05, "all methods": {"on_each_member's_sign": {"agree": 4, "disagree": 0}, "on_each_pair's_order": {"agree": 6, "disagree": 0}}, "PBEsol against r²SCAN": {"on_each_member's_sign": {"agree": 4, "disagree": 0}, "on_each_pair's_order": {"agree": 6, "disagree": 0}, "mean_difference": -0.157, "mean_absolute_difference_as_percent_of_the_mean_size": 9.9, "mean_absolute_difference_in_changes_between_members_as_percent_of_their_mean_size": 7.9}, "RPBE against r²SCAN": {"on_each_member's_sign": {"agree": 4, "disagree": 0}, "on_each_pair's_order": {"agree": 6, "disagree": 0}, "mean_difference": 0.0475, "mean_absolute_difference_as_percent_of_the_mean_size": 6.4, "mean_absolute_difference_in_changes_between_members_as_percent_of_their_mean_size": 9.9}}}, {"quantity": "migration barrier in the easiest direction less the perfect crystal's, in eV", "methods_and_checks": ["r²SCAN forms and saddles in the DFT code, from a learned potential's search, with the other methods as single points on those structures, scaled to their own lattices. They're at 0 K, with one defect in a small periodic cell. Each migration barrier counts from the lowest state in its own cell, so a boundary that binds the mover can have a higher one than the crystal and still carry more. A migration barrier leaves out the cost of forming the defect. Antisites weren't sought beside a guest, while one of the host's own defects stands for any small group that was found with that atom less or more. Too few measurements could be compared to pass or fail our migration barriers in conducting compounds. The mean error of r²SCAN was 1.56 eV for 3 loosely measured activation energies of guests in films of TiN (205% of their size, with all of ours too high). Such measurements disagree widely, and a film may have open gaps between its grains."], "members": [{"member": "(011) twin boundary", "r²SCAN": -0.09, "PBEsol": -0.08, "RPBE": -0.04}, {"member": "(101) twin boundary", "r²SCAN": 0.67, "PBEsol": 0.64, "RPBE": 0.61}, {"member": "(131) twin boundary", "r²SCAN": 0.63, "PBEsol": 0.68, "RPBE": 0.61}, {"member": "(113) twin boundary", "r²SCAN": 0.54, "PBEsol": 0.7, "RPBE": 0.58}], "agreement": {"margin": 0.05, "all methods": {"on_each_member's_sign": {"agree": 3, "disagree": 0, "too_close_to_tell": 1}, "on_each_pair's_order": {"agree": 3, "disagree": 1, "too_close_to_tell": 2}}, "PBEsol against r²SCAN": {"on_each_member's_sign": {"agree": 4, "disagree": 0}, "on_each_pair's_order": {"agree": 3, "disagree": 1, "too_close_to_tell": 2}, "mean_difference": 0.0475, "mean_absolute_difference_as_percent_of_the_mean_size": 13.0, "mean_absolute_difference_in_changes_between_members_as_percent_of_their_mean_size": 25.7}, "RPBE against r²SCAN": {"on_each_member's_sign": {"agree": 3, "disagree": 0, "too_close_to_tell": 1}, "on_each_pair's_order": {"agree": 3, "disagree": 0, "too_close_to_tell": 3}, "mean_difference": 0.0025, "mean_absolute_difference_as_percent_of_the_mean_size": 8.8, "mean_absolute_difference_in_changes_between_members_as_percent_of_their_mean_size": 16.5}}}, {"quantity": "activation energy of that mover's dilute flux in the easiest direction less the perfect crystal's, in eV (with the segregation energy counted)", "methods_and_checks": ["r²SCAN forms and saddles in the DFT code, from a learned potential's search, with the other methods as single points on those structures, scaled to their own lattices. They're at 0 K, with one defect in a small periodic cell. Each migration barrier counts from the lowest state in its own cell, so a boundary that binds the mover can have a higher one than the crystal and still carry more. A migration barrier leaves out the cost of forming the defect. Antisites weren't sought beside a guest, while one of the host's own defects stands for any small group that was found with that atom less or more. Too few measurements could be compared to pass or fail our migration barriers in conducting compounds. The mean error of r²SCAN was 1.56 eV for 3 loosely measured activation energies of guests in films of TiN (205% of their size, with all of ours too high). Such measurements disagree widely, and a film may have open gaps between its grains. "], "members": [{"member": "(011) twin boundary", "r²SCAN": -0.44, "PBEsol": -0.65, "RPBE": -0.5}, {"member": "(101) twin boundary", "r²SCAN": -0.75, "PBEsol": -0.94, "RPBE": -0.76}, {"member": "(131) twin boundary", "r²SCAN": -1.03, "PBEsol": -1.01, "RPBE": -0.95}, {"member": "(113) twin boundary", "r²SCAN": -2.39, "PBEsol": -2.45, "RPBE": -2.21}], "agreement": {"margin": 0.05, "all methods": {"on_each_member's_sign": {"agree": 4, "disagree": 0}, "on_each_pair's_order": {"agree": 6, "disagree": 0}}, "PBEsol against r²SCAN": {"on_each_member's_sign": {"agree": 4, "disagree": 0}, "on_each_pair's_order": {"agree": 6, "disagree": 0}, "mean_difference": -0.11, "mean_absolute_difference_as_percent_of_the_mean_size": 10.4, "mean_absolute_difference_in_changes_between_members_as_percent_of_their_mean_size": 13.4}, "RPBE against r²SCAN": {"on_each_member's_sign": {"agree": 4, "disagree": 0}, "on_each_pair's_order": {"agree": 6, "disagree": 0}, "mean_difference": 0.0475, "mean_absolute_difference_as_percent_of_the_mean_size": 7.2, "mean_absolute_difference_in_changes_between_members_as_percent_of_their_mean_size": 13.2}}}]}